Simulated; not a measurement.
{"subject": "Segregation of Sb to the Σ5 (310)[001] symmetric tilt boundary of Cu (fcc)", "series": ["Guests at the Σ5 (310)[001] symmetric tilt boundary of Cu (fcc), in which the guest changes", "Sb at the grain boundaries of Cu (fcc), in which the boundary changes", "Sb at the Σ5 (310)[001] symmetric tilt boundary of fcc metals, in which the host changes"], "method": "Plane-wave PAW r²SCAN, at a cutoff of 450 eV, with no spin–orbit coupling, zero-point energy or entropy. The periodic cell has 160 sites and one guest for every 0.81 nm² of the boundary, 9.1 Å from its images. Its size is fixed, and its second boundary, whose atoms are held, is 11.6 Å away. The learned potential PET-MAD proposed forms at the boundary from 22 starts. r²SCAN relaxed 6 of those forms, mostly the likeliest to be lowest. The perfect crystal, in a cell of 108 sites, was searched likewise. The starts had the guest both on sites and in holes, and an atom that it replaces goes to the perfect crystal. A guest beside a vacancy wasn't tried, and a large one may lie lower there. Relaxations ran to 0.015 eV/Å, looser than the program's default, on 4 k-points with a Gaussian smearing of 0.25 eV. Each energy is a single point on 32 k-points, at a smearing of 0.15 eV, with a search for lower electronic states, extrapolated to no smearing. In those the program solves a few k-points and interpolates to the rest, which isn't its default, and the search's trials take a coarser mesh. The other cells' meshes are about as dense. The other methods are such single points on r²SCAN's lowest structures, scaled to their own volume of Cu: PBEsol (360 eV, lengths × 0.9964) and RPBE (360 eV, lengths × 1.0269). Neighbours are an element's atoms up to 1.25 times as far as its nearest. A segregation energy is a form's energy less that of the guest's lowest form in the perfect crystal, so a negative one means that the boundary binds it. Whether the guest would dissolve or precipitate isn't tested.", "known_errors": "In our tests on 14 cases in metals, twice the area moved the lowest segregation energy by 0.04 eV on average (6% of the mean size, and at most 0.20 eV), and the change in the work of separation by 0.05 eV on average (5% of the mean size, and at most 0.39 eV). Harder searches on other potentials found a form over 0.05 eV lower, in the bulk or at the boundary, in none of 40 random cases, and on the faces in 1 of 40.", "lab_check": "This sort missed its lab check, of segregation energies in metals. Differences between guests' enthalpies in one metal were off by 0.43 eV, or 139% of their measured size. The median of three of our higher-energy boundaries stood for a polycrystal. Ours is the lowest site's energy at 0 K, while a measurement is made hot, and averages over many sites.", "clean_boundary": {"method": "r²SCAN", "crystal": "fcc", "sigma": 5, "disorientation_deg": 36.87, "energy_J_m2": 0.972, "excess_volume_A": 0.33, "work_of_separation_J_m2": 2.82, "roomiest_hole_radius_A": 2.03, "roomiest_hole_radius_in_the_bulk_A": 1.79, "repeat_in_coincidence_cells": 1, "found_by": "A search of 1,189 trials on interatomic potentials, ranked by the learned PET-MAD, varied the grains' slide, the boundary's number of atoms and its repeat, at the crystal's composition. r²SCAN relaxed the lowest candidates, and this is the lowest of those that ended soundly, or the simplest that ties with it."}, "in_the_perfect_crystal": [{"form": "in place of Cu", "r²SCAN": {"site_without_the_guest": {"neighbours": "12 Cu at a mean 2.53 Å", "Voronoi_volume_A3": 11.4}, "guest_to_neighbours_A": {"Cu": [2.62, 2.62, 2.62, 2.62, 2.62, 2.62, 2.62, 2.62, 2.62, 2.62, 2.62, 2.62]}, "guest_Voronoi_volume_A3": 12.7, "largest_move_of_the_host_A": 0.09, "guest_Bader_charge_e": 0.09}}], "at_the_boundary": [{"form": "in place of Cu, on the plane (the roomiest site)", "such_places_per_nm2": 4.95, "r²SCAN": {"site_without_the_guest": {"neighbours": "14 Cu at a mean 2.75 Å", "Voronoi_volume_A3": 14.1}, "guest_to_neighbours_A": {"Cu": [2.67, 2.67, 2.69, 2.69, 2.69, 2.69, 2.9, 2.91, 2.91, 2.91, 2.93, 2.93, 2.93, 2.93]}, "guest_Voronoi_volume_A3": 15.3, "largest_move_of_the_host_A": 0.08, "guest_Bader_charge_e": 0.13, "segregation_energy_eV": -1.0}}, {"form": "in place of Cu, 1.1 Å from the plane", "such_places_per_nm2": 9.89, "r²SCAN": {"site_without_the_guest": {"neighbours": "10 Cu at a mean 2.49 Å", "Voronoi_volume_A3": 11.9}, "guest_to_neighbours_A": {"Cu": [2.4, 2.55, 2.57, 2.57, 2.64, 2.67, 2.67, 2.67, 2.77, 2.77]}, "guest_Voronoi_volume_A3": 14.1, "largest_move_of_the_host_A": 0.26, "guest_Bader_charge_e": 0.04, "segregation_energy_eV": -0.61}}, {"form": "in place of Cu, on the plane (the tightest site)", "such_places_per_nm2": 4.95, "r²SCAN": {"site_without_the_guest": {"neighbours": "10 Cu at a mean 2.47 Å", "Voronoi_volume_A3": 11.4}, "guest_to_neighbours_A": {"Cu": [2.53, 2.53, 2.57, 2.57, 2.57, 2.57, 2.69, 2.69, 2.69, 2.69]}, "guest_Voronoi_volume_A3": 13.6, "largest_move_of_the_host_A": 0.21, "guest_Bader_charge_e": -0.01, "segregation_energy_eV": -0.51}}, {"form": "in place of Cu, 1.6 Å from the plane", "such_places_per_nm2": 9.89, "r²SCAN": {"site_without_the_guest": {"neighbours": "11 Cu at a mean 2.54 Å", "Voronoi_volume_A3": 12.2}, "guest_to_neighbours_A": {"Cu": [2.51, 2.52, 2.62, 2.62, 2.65, 2.65, 2.67, 2.69, 2.71, 2.71, 2.97, 3.03]}, "guest_Voronoi_volume_A3": 14.0, "largest_move_of_the_host_A": 0.23, "guest_Bader_charge_e": 0.11, "segregation_energy_eV": -0.41}}, {"form": "in place of Cu, 2.1 Å from the plane", "such_places_per_nm2": 9.89, "r²SCAN": {"site_without_the_guest": {"neighbours": "12 Cu at a mean 2.56 Å", "Voronoi_volume_A3": 11.8}, "guest_to_neighbours_A": {"Cu": [2.5, 2.53, 2.62, 2.62, 2.66, 2.66, 2.69, 2.69, 2.74, 2.74, 2.94, 2.95]}, "guest_Voronoi_volume_A3": 13.8, "largest_move_of_the_host_A": 0.27, "guest_Bader_charge_e": 0.06, "segregation_energy_eV": -0.38}}, {"form": "in place of Cu, 2.7 Å from the plane", "such_places_per_nm2": 9.89, "r²SCAN": {"site_without_the_guest": {"neighbours": "12 Cu at a mean 2.55 Å", "Voronoi_volume_A3": 11.6}, "guest_to_neighbours_A": {"Cu": [2.55, 2.56, 2.58, 2.58, 2.62, 2.65, 2.66, 2.66, 2.67, 2.68, 2.71, 3.03]}, "guest_Voronoi_volume_A3": 13.3, "largest_move_of_the_host_A": 0.28, "guest_Bader_charge_e": 0.07, "segregation_energy_eV": -0.22}}], "lowest_form": {"segregation_energy_eV": {"r²SCAN": -1.0, "PBEsol": -1.03, "RPBE": -0.83}, "agreement": "The methods agree on the sign. In r²SCAN, PBEsol and RPBE the boundary binds the guest. They span 0.20 eV, or 19% of the largest."}, "cohesion": {"method": "The cell is parted at the weakest cut that was found for the clean boundary (others may be as weak) by 13 Å of vacuum, with a dipole correction, and relaxed. The change in the work of separation is the guest's energy on the faces less that in its lowest form at the boundary (Rice and Wang's measure), so a positive one strengthens it and a negative one embrittles it. This is ideal brittle parting, with no plasticity, and it matters only as far as the guest gathers there. r²SCAN relaxed 4 of the potential's forms on the faces.", "lab_check": "This sort passed its lab check, of the sign of a guest's effect on cohesion in metals. Most of those measurements are loose, and the size of the change is unchecked.", "with_the_guest_in_its_lowest_form_on_or_just_under_either_face": {"form": "added, 0.9 Å beyond the outermost plane of a face", "r²SCAN": {"guest_to_neighbours_A": {"Cu": [2.62, 2.63, 2.64, 2.67, 2.67, 2.74]}, "largest_move_of_the_host_A": 0.1, "guest_Bader_charge_e": -0.07, "change_in_work_function_eV": 0.14, "segregation_energy_eV": -2.36}, "change_in_work_of_separation_eV_per_guest": {"r²SCAN": -1.36, "PBEsol": -1.14, "RPBE": -1.03}, "at_this_coverage": {"r²SCAN": {"J_m2": -0.27, "percent_of_the_clean_work": -9.6}}, "agreement": "The methods agree on the sign. In r²SCAN, PBEsol and RPBE it lowers the work of separation of the boundary. They span 0.33 eV, or 24% of the largest."}, "with_the_guest_left_where_that_cut_finds_it": {"form": "in place of Cu, in the outermost plane of a face", "r²SCAN": {"site_without_the_guest": {"neighbours": "8 Cu at a mean 2.49 Å"}, "guest_off_that_site_A": 0.6, "guest_to_neighbours_A": {"Cu": [2.62, 2.62, 2.63, 2.63, 2.88, 2.9, 2.9, 2.92]}, "largest_move_of_the_host_A": 0.09, "guest_Bader_charge_e": -0.04, "change_in_work_function_eV": -0.01, "segregation_energy_eV": -1.9}, "change_in_work_of_separation_eV_per_guest": {"r²SCAN": -0.9, "PBEsol": -0.74, "RPBE": -0.63}, "at_this_coverage": {"r²SCAN": {"J_m2": -0.18, "percent_of_the_clean_work": -6.3}}, "agreement": "The methods agree on the sign. In r²SCAN, PBEsol and RPBE it lowers the work of this parting, which isn't the easiest. They span 0.27 eV, or 30% of the largest."}}, "structure": {"about": "The lowest form at the boundary, relaxed in r²SCAN, in Å, from the guest outwards. The boundary is normal to z.", "cell": [[7.151, 5.654, 0.0], [-7.151, 5.654, 0.0], [0.0, 0.0, 23.268]], "atoms": "Sb 0.00 0.00 0.00; Cu -1.82 -1.95 0.00; Cu 1.82 -1.96 0.00; Cu -1.84 1.56 1.18; Cu 1.85 1.56 -1.17; Cu 1.85 1.57 1.18; Cu -1.85 1.56 -1.18; Cu 1.82 -0.71 2.15; Cu -1.82 -0.71 2.15; Cu 1.82 -0.72 -2.15; Cu -1.82 -0.72 -2.15; Cu 0.00 0.98 -2.76; Cu 0.00 -2.46 1.59; Cu 0.00 -2.46 -1.60; Cu 0.00 0.99 2.76; Cu 3.61 -0.07 0.00; Cu -3.61 -0.06 0.00; Cu 0.00 3.28 -1.58; Cu 0.00 3.28 1.58; Cu 0.00 -1.28 3.85; Cu 0.00 -1.28 -3.85; Cu -1.80 3.77 0.00; Cu 1.80 3.77 0.00; Cu 3.57 -2.40 1.59; Cu 3.57 -2.40 -1.60; Cu -3.57 -2.40 1.60; Cu -3.57 -2.40 -1.60; Cu -3.59 0.95 2.74; Cu 3.58 0.95 -2.75; Cu 3.58 0.95 2.75; Cu -3.59 0.95 -2.75; Cu 1.79 2.69 -3.32; Cu -1.79 2.70 3.32; Cu -1.79 2.70 -3.32; Cu 1.79 2.70 3.33; Cu 1.80 -4.16 1.15; Cu -1.80 -4.16 -1.15; Cu 1.80 -4.16 -1.16; Cu -1.81 -4.16 1.16; Cu 1.79 0.41 4.42; Cu -1.79 0.41 4.42; Cu 1.79 0.41 -4.42; Cu -1.79 0.41 -4.42; Cu 1.78 -2.97 3.31; Cu -1.79 -2.97 3.31; Cu 1.78 -2.97 -3.31; Cu -1.79 -2.97 -3.31; Cu 3.58 -1.29 3.86; Cu 3.58 -1.29 -3.87; Cu -3.58 -1.29 3.86; Cu -3.58 -1.29 -3.87; Cu 0.00 2.11 -5.00; Cu 0.00 2.11 5.00; Cu 0.00 -4.72 2.71; Cu 0.00 -4.72 -2.72; Cu -0.01 5.60 0.00; Cu 5.35 -0.72 2.12; Cu 5.35 -0.72 -2.12; Cu -5.35 -0.72 2.12; Cu -5.35 -0.72 -2.12; Cu 0.00 4.36 -3.85; Cu 0.00 4.37 3.85; Cu 0.00 -0.16 6.11; Cu 0.00 -0.16 -6.11; Cu 0.00 -3.55 4.99; Cu 1.78 -1.85 5.56; Cu 1.78 -1.85 -5.56; Cu 0.00 -3.55 -4.99; Cu -1.79 -1.85 -5.56; Cu -1.79 -1.85 5.56; Cu 3.58 2.11 -5.00; Cu 3.58 2.11 5.00; Cu -3.58 2.11 5.00; Cu -3.58 2.11 -5.00; Cu 5.37 0.40 -4.41; Cu 5.37 0.40 4.41; Cu -5.37 0.41 4.41; Cu -5.37 0.40 -4.42; Cu 1.79 3.81 -5.56; Cu -1.79 3.81 5.56; Cu -1.79 3.81 -5.57; Cu 1.79 3.81 5.57; Cu 3.57 -0.16 6.11; Cu 1.79 1.54 6.68; Cu 3.57 -0.16 -6.11; Cu -1.79 1.54 6.68; Cu 1.79 1.54 -6.68; Cu -1.79 1.54 -6.68; Cu -3.58 -0.16 6.11; Cu -3.58 -0.16 -6.11; Cu 0.00 -2.41 -7.25; Cu 0.00 -2.41 7.25; Cu 0.00 3.24 -7.26; Cu 0.00 3.24 7.26; Cu 1.78 -4.11 6.67; Cu -1.79 -4.11 6.67; Cu 1.78 -4.11 -6.68; Cu -1.79 -4.11 -6.68; Cu 1.78 -0.72 7.81; Cu 1.78 -0.72 -7.81; Cu -1.79 -0.72 -7.81; Cu -1.79 -0.72 7.82; Cu -0.01 5.49 -6.11; Cu 0.00 5.49 6.11; Cu 0.00 0.96 8.35; Cu 0.00 0.96 -8.35; Cu 3.57 -2.41 7.26; Cu 3.57 -2.41 -7.26; Cu -3.58 -2.41 7.26; Cu -3.58 -2.41 -7.26; Cu 3.57 0.96 8.35; Cu 3.57 0.96 -8.35; Cu -3.58 0.96 8.35; Cu -3.58 0.96 -8.35; Cu 5.36 -0.72 7.82; Cu 1.78 2.70 -8.94; Cu 5.36 -0.72 -7.82; Cu 1.78 2.70 8.94; Cu -1.79 2.70 8.94; Cu -1.79 2.70 -8.94; Cu -5.37 -0.72 -7.82; Cu -5.37 -0.72 7.82; Cu 1.78 -2.95 -8.94; Cu 1.78 -2.95 8.94; Cu 0.00 -4.70 8.35; Cu -1.79 -2.95 -8.94; Cu -0.01 -4.70 -8.35; Cu -1.79 -2.95 8.94; Cu 0.00 -1.29 9.54; Cu 0.00 -1.29 -9.54; Cu 1.78 0.41 -10.07; Cu 1.78 0.41 10.07; Cu -1.79 0.41 -10.07; Cu -1.79 0.41 10.07; Cu 3.57 -1.29 9.54; Cu 3.57 -1.29 -9.54; Cu -3.58 -1.29 9.54; Cu -3.58 -1.29 -9.54; Cu -0.01 4.36 -9.54; Cu 0.00 4.36 9.54; Cu -0.01 2.13 -10.49; Cu -0.01 2.13 10.49; Cu -0.01 -3.52 -10.49; Cu -0.01 -3.52 10.49; Cu 3.57 2.13 -10.49; Cu 3.57 2.13 10.49; Cu -3.58 2.13 -10.49; Cu -3.58 2.13 10.49; Cu 5.36 0.41 -10.07; Cu 5.36 0.41 10.07; Cu -5.37 0.41 -10.07; Cu -5.37 0.41 10.07; Cu -0.01 -0.10 -11.63; Cu 1.78 -1.94 -11.63; Cu -1.79 -1.94 -11.63; Cu 3.57 -0.10 -11.63; Cu -3.58 -0.10 -11.63; Cu 1.78 3.72 -11.63; Cu -1.79 3.72 -11.63; Cu -0.01 5.55 -11.63"}, "run_times": ["relaxations with the learned potential PET-MAD, which propose the guest's sites, 3 runs (108 to 160 atoms): 136 to 255 s each on 16 vCPUs (AMD EPYC, Intel Xeon).", "r²SCAN relaxation, 12 runs (108 to 160 atoms): 90 to 423 s each on 8 vCPUs (AMD EPYC).", "r²SCAN single point, with a search for lower electronic states, in the DFT code, 10 runs (108 to 161 atoms): 354 to 1,253 s each on 16 vCPUs (AMD EPYC).", "r²SCAN single point, with a search for lower electronic states, in the DFT code, 3 runs (108 to 160 atoms): 40 to 87 s each on one H200.", "PBEsol stresses of the perfect crystal, for its lattice, in the DFT code (1 atoms): 4 s on 16 vCPUs (AMD EPYC).", "PBEsol single point, with a search for lower electronic states, in the DFT code, 2 runs (108 atoms): 319 to 322 s each on 8 vCPUs (AMD EPYC).", "RPBE stresses of the perfect crystal, for its lattice, in the DFT code (1 atoms): 5 s on 16 vCPUs (AMD EPYC).", "RPBE single point, with a search for lower electronic states, in the DFT code, 2 runs (108 atoms): 349 to 466 s each on 8 vCPUs (AMD EPYC).", "PBEsol single point, with a search for lower electronic states, in the DFT code, 2 runs (160 atoms): 513 to 970 s each on 16 vCPUs (AMD EPYC).", "PBEsol single point, with a search for lower electronic states, in the DFT code (160 atoms): 26 s on one H100.", "RPBE single point, with a search for lower electronic states, in the DFT code, 2 runs (160 atoms): 484 to 917 s each on 16 vCPUs (AMD EPYC).", "RPBE single point, with a search for lower electronic states, in the DFT code, 3 runs (160 to 161 atoms): 26 to 33 s each on one H200.", "r²SCAN relaxation, 6 runs (160 to 161 atoms): 127 to 214 s each on 16 vCPUs (AMD EPYC).", "PBEsol single point, with a search for lower electronic states, in the DFT code, 2 runs (160 to 161 atoms): 30 to 31 s each on one H200."]}